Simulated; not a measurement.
{"series": "A free film of a compound in the phase wurtzite (P6₃mc) with (0001) faces, 6 layers of cations thick, in a 2×2 cell, at its crystal's own lattice, with 1 × (N³⁻ added on the polarisation's positive face and N³⁻ taken off on its negative one) in the cell", "what_changes": "the compound", "about": "These values are gathered from the members' own records, and the series may have further members that aren't given here. A pair of members is compared in the methods that have both. The methods disagree on it if two put it in opposite orders, each by more than any stated margin, and it's otherwise too close to tell if one is within that margin. Signs are counted likewise. A percentage is null where the mean size is within the margin. Agreement between methods doesn't show that they're right.", "quantities": [{"quantity": "the mean surface energy of its two faces, in J/m²", "methods_and_checks": ["Single points, in VASP unless another code is named, on r²SCAN+rVV10 structures that the learned potential PET-MAD searched, at 0 K with static nuclei. One-shot HSE06 is HSE06's energy and levels on r²SCAN+rVV10's orbitals, without self-consistency. It hasn't been checked against measurements. A search with twice the effort, from another seed, found a lower form, by over 0.02 J/m², in 3 of 34 films with an ending or moved ions that keep their phase. The largest gain was 0.09 J/m², or 8% of their mean surface energy. The records give the forms so found, but a film with no such start may have missed as much."], "members": [{"member": "AlN", "note": "The gap of the film is closed in r²SCAN+rVV10, so electrons may have moved between its faces or into empty states. Its k-mesh is then too coarse, so its energies and the vacuum's step are unsure, and no band edge is given. The bare film that its change counts from is only metastable, 0.69 J/m² over one that has left the phase, in r²SCAN+rVV10.", "r²SCAN+rVV10": 3.602, "r²SCAN": 3.403, "PBEsol": 3.213, "LDA": 3.361}, {"member": "GaN", "note": "The gap of the film is closed in r²SCAN+rVV10, so electrons may have moved between its faces or into empty states. Its k-mesh is then too coarse, so its energies and the vacuum's step are unsure, and no band edge is given.", "r²SCAN+rVV10": 3.034, "r²SCAN": 2.801, "PBEsol": 2.645, "LDA": 2.838}], "agreement": {"margin": 0.02, "all methods": {"on_each_member's_sign": {"agree": 2, "disagree": 0}, "on_each_pair's_order": {"agree": 1, "disagree": 0}}, "r²SCAN against r²SCAN+rVV10": {"on_each_member's_sign": {"agree": 2, "disagree": 0}, "on_each_pair's_order": {"agree": 1, "disagree": 0}, "mean_difference": -0.216, "mean_absolute_difference_as_percent_of_the_mean_size": 6.5, "mean_absolute_difference_in_changes_between_members_as_percent_of_their_mean_size": 6.0}, "PBEsol against r²SCAN+rVV10": {"on_each_member's_sign": {"agree": 2, "disagree": 0}, "on_each_pair's_order": {"agree": 1, "disagree": 0}, "mean_difference": -0.389, "mean_absolute_difference_as_percent_of_the_mean_size": 11.7, "mean_absolute_difference_in_changes_between_members_as_percent_of_their_mean_size": 0.0}, "LDA against r²SCAN+rVV10": {"on_each_member's_sign": {"agree": 2, "disagree": 0}, "on_each_pair's_order": {"agree": 1, "disagree": 0}, "mean_difference": -0.218, "mean_absolute_difference_as_percent_of_the_mean_size": 6.6, "mean_absolute_difference_in_changes_between_members_as_percent_of_their_mean_size": 7.9}}}, {"quantity": "the film's energy over the compound's usual crystal, in meV per cation", "methods_and_checks": ["Single points, in VASP unless another code is named, on r²SCAN+rVV10 structures that the learned potential PET-MAD searched, at 0 K with static nuclei. One-shot HSE06 is HSE06's energy and levels on r²SCAN+rVV10's orbitals, without self-consistency. It hasn't been checked against measurements. A search with twice the effort, from another seed, found a lower form, by over 0.02 J/m², in 3 of 34 films with an ending or moved ions that keep their phase. The largest gain was 0.09 J/m², or 8% of their mean surface energy. The records give the forms so found, but a film with no such start may have missed as much."], "members": [{"member": "AlN", "note": "The gap of the film is closed in r²SCAN+rVV10, so electrons may have moved between its faces or into empty states. Its k-mesh is then too coarse, so its energies and the vacuum's step are unsure, and no band edge is given. The bare film that its change counts from is only metastable, 0.69 J/m² over one that has left the phase, in r²SCAN+rVV10.", "r²SCAN+rVV10": 624.4, "r²SCAN": 589.8, "PBEsol": 557.0, "LDA": 582.5}, {"member": "GaN", "note": "The gap of the film is closed in r²SCAN+rVV10, so electrons may have moved between its faces or into empty states. Its k-mesh is then too coarse, so its energies and the vacuum's step are unsure, and no band edge is given.", "r²SCAN+rVV10": 554.3, "r²SCAN": 511.9, "PBEsol": 483.4, "LDA": 518.7}], "agreement": {"margin": 3.0, "all methods": {"on_each_member's_sign": {"agree": 2, "disagree": 0}, "on_each_pair's_order": {"agree": 1, "disagree": 0}}, "r²SCAN against r²SCAN+rVV10": {"on_each_member's_sign": {"agree": 2, "disagree": 0}, "on_each_pair's_order": {"agree": 1, "disagree": 0}, "mean_difference": -38.5, "mean_absolute_difference_as_percent_of_the_mean_size": 6.5, "mean_absolute_difference_in_changes_between_members_as_percent_of_their_mean_size": 11.1}, "PBEsol against r²SCAN+rVV10": {"on_each_member's_sign": {"agree": 2, "disagree": 0}, "on_each_pair's_order": {"agree": 1, "disagree": 0}, "mean_difference": -69.1, "mean_absolute_difference_as_percent_of_the_mean_size": 11.7, "mean_absolute_difference_in_changes_between_members_as_percent_of_their_mean_size": 5.0}, "LDA against r²SCAN+rVV10": {"on_each_member's_sign": {"agree": 2, "disagree": 0}, "on_each_pair's_order": {"agree": 1, "disagree": 0}, "mean_difference": -38.7, "mean_absolute_difference_as_percent_of_the_mean_size": 6.6, "mean_absolute_difference_in_changes_between_members_as_percent_of_their_mean_size": 9.0}}}, {"quantity": "the energy of the change from the bare film, in eV for each pair of charges", "methods_and_checks": ["Single points, in VASP unless another code is named, on r²SCAN+rVV10 structures that the learned potential PET-MAD searched, at 0 K with static nuclei. One-shot HSE06 is HSE06's energy and levels on r²SCAN+rVV10's orbitals, without self-consistency. It hasn't been checked against measurements. A search with twice the effort, from another seed, found a lower form, by over 0.02 J/m², in 3 of 34 films with an ending or moved ions that keep their phase. The largest gain was 0.09 J/m², or 8% of their mean surface energy. The records give the forms so found, but a film with no such start may have missed as much."], "members": [{"member": "AlN", "note": "The gap of the film is closed in r²SCAN+rVV10, so electrons may have moved between its faces or into empty states. Its k-mesh is then too coarse, so its energies and the vacuum's step are unsure, and no band edge is given. The bare film that its change counts from is only metastable, 0.69 J/m² over one that has left the phase, in r²SCAN+rVV10.", "r²SCAN+rVV10": -1.665, "r²SCAN": -1.781, "PBEsol": -1.657, "LDA": -1.456}, {"member": "GaN", "note": "The gap of the film is closed in r²SCAN+rVV10, so electrons may have moved between its faces or into empty states. Its k-mesh is then too coarse, so its energies and the vacuum's step are unsure, and no band edge is given.", "r²SCAN+rVV10": -2.073, "r²SCAN": -2.171, "PBEsol": -1.926, "LDA": -1.685}], "agreement": {"margin": 0.03, "all methods": {"on_each_member's_sign": {"agree": 2, "disagree": 0}, "on_each_pair's_order": {"agree": 1, "disagree": 0}}, "r²SCAN against r²SCAN+rVV10": {"on_each_member's_sign": {"agree": 2, "disagree": 0}, "on_each_pair's_order": {"agree": 1, "disagree": 0}, "mean_difference": -0.107, "mean_absolute_difference_as_percent_of_the_mean_size": 5.7, "mean_absolute_difference_in_changes_between_members_as_percent_of_their_mean_size": 4.4}, "PBEsol against r²SCAN+rVV10": {"on_each_member's_sign": {"agree": 2, "disagree": 0}, "on_each_pair's_order": {"agree": 1, "disagree": 0}, "mean_difference": 0.0775, "mean_absolute_difference_as_percent_of_the_mean_size": 4.1, "mean_absolute_difference_in_changes_between_members_as_percent_of_their_mean_size": 34.1}, "LDA against r²SCAN+rVV10": {"on_each_member's_sign": {"agree": 2, "disagree": 0}, "on_each_pair's_order": {"agree": 1, "disagree": 0}, "mean_difference": 0.298, "mean_absolute_difference_as_percent_of_the_mean_size": 16.0, "mean_absolute_difference_in_changes_between_members_as_percent_of_their_mean_size": 43.9}}}, {"quantity": "the mean surface stress, in N/m", "methods_and_checks": ["Single points, in VASP unless another code is named, on r²SCAN+rVV10 structures that the learned potential PET-MAD searched, at 0 K with static nuclei. One-shot HSE06 is HSE06's energy and levels on r²SCAN+rVV10's orbitals, without self-consistency. It hasn't been checked against measurements. A search with twice the effort, from another seed, found a lower form, by over 0.02 J/m², in 3 of 34 films with an ending or moved ions that keep their phase. The largest gain was 0.09 J/m², or 8% of their mean surface energy. The records give the forms so found, but a film with no such start may have missed as much."], "members": [{"member": "AlN", "note": "The gap of the film is closed in r²SCAN+rVV10, so electrons may have moved between its faces or into empty states. Its k-mesh is then too coarse, so its energies and the vacuum's step are unsure, and no band edge is given. The bare film that its change counts from is only metastable, 0.69 J/m² over one that has left the phase, in r²SCAN+rVV10.", "r²SCAN+rVV10": -0.75}, {"member": "GaN", "note": "The gap of the film is closed in r²SCAN+rVV10, so electrons may have moved between its faces or into empty states. Its k-mesh is then too coarse, so its energies and the vacuum's step are unsure, and no band edge is given.", "r²SCAN+rVV10": -0.52}]}, {"quantity": "the vacuum's level beside the polarisation's negative face, over that beside its positive one, in eV", "methods_and_checks": ["Single points, in VASP unless another code is named, on r²SCAN+rVV10 structures that the learned potential PET-MAD searched, at 0 K with static nuclei. One-shot HSE06 is HSE06's energy and levels on r²SCAN+rVV10's orbitals, without self-consistency. It hasn't been checked against measurements. A search with twice the effort, from another seed, found a lower form, by over 0.02 J/m², in 3 of 34 films with an ending or moved ions that keep their phase. The largest gain was 0.09 J/m², or 8% of their mean surface energy. The records give the forms so found, but a film with no such start may have missed as much."], "members": [{"member": "AlN", "note": "The gap of the film is closed in r²SCAN+rVV10, so electrons may have moved between its faces or into empty states. Its k-mesh is then too coarse, so its energies and the vacuum's step are unsure, and no band edge is given. The bare film that its change counts from is only metastable, 0.69 J/m² over one that has left the phase, in r²SCAN+rVV10.", "r²SCAN+rVV10": 0.11, "r²SCAN": 0.12, "PBEsol": 0.08, "LDA": 0.11}, {"member": "GaN", "note": "The gap of the film is closed in r²SCAN+rVV10, so electrons may have moved between its faces or into empty states. Its k-mesh is then too coarse, so its energies and the vacuum's step are unsure, and no band edge is given.", "r²SCAN+rVV10": 1.1, "r²SCAN": 1.12, "PBEsol": 1.01, "LDA": 1.05}], "agreement": {"margin": 0.05, "all methods": {"on_each_member's_sign": {"agree": 2, "disagree": 0}, "on_each_pair's_order": {"agree": 1, "disagree": 0}}, "r²SCAN against r²SCAN+rVV10": {"on_each_member's_sign": {"agree": 2, "disagree": 0}, "on_each_pair's_order": {"agree": 1, "disagree": 0}, "mean_difference": 0.015, "mean_absolute_difference_as_percent_of_the_mean_size": 2.5, "mean_absolute_difference_in_changes_between_members_as_percent_of_their_mean_size": 1.0}, "PBEsol against r²SCAN+rVV10": {"on_each_member's_sign": {"agree": 2, "disagree": 0}, "on_each_pair's_order": {"agree": 1, "disagree": 0}, "mean_difference": -0.06, "mean_absolute_difference_as_percent_of_the_mean_size": 9.9, "mean_absolute_difference_in_changes_between_members_as_percent_of_their_mean_size": 6.1}, "LDA against r²SCAN+rVV10": {"on_each_member's_sign": {"agree": 2, "disagree": 0}, "on_each_pair's_order": {"agree": 1, "disagree": 0}, "mean_difference": -0.025, "mean_absolute_difference_as_percent_of_the_mean_size": 4.1, "mean_absolute_difference_in_changes_between_members_as_percent_of_their_mean_size": 5.1}}}, {"quantity": "the polar shift in the film's middle, as a percentage of the crystal's", "methods_and_checks": ["Single points, in VASP unless another code is named, on r²SCAN+rVV10 structures that the learned potential PET-MAD searched, at 0 K with static nuclei. One-shot HSE06 is HSE06's energy and levels on r²SCAN+rVV10's orbitals, without self-consistency. It hasn't been checked against measurements. A search with twice the effort, from another seed, found a lower form, by over 0.02 J/m², in 3 of 34 films with an ending or moved ions that keep their phase. The largest gain was 0.09 J/m², or 8% of their mean surface energy. The records give the forms so found, but a film with no such start may have missed as much."], "members": [{"member": "AlN", "note": "The gap of the film is closed in r²SCAN+rVV10, so electrons may have moved between its faces or into empty states. Its k-mesh is then too coarse, so its energies and the vacuum's step are unsure, and no band edge is given. The bare film that its change counts from is only metastable, 0.69 J/m² over one that has left the phase, in r²SCAN+rVV10.", "r²SCAN+rVV10": 99.0}, {"member": "GaN", "note": "The gap of the film is closed in r²SCAN+rVV10, so electrons may have moved between its faces or into empty states. Its k-mesh is then too coarse, so its energies and the vacuum's step are unsure, and no band edge is given.", "r²SCAN+rVV10": 97.0}]}]}